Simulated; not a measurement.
{"subject": "Diffusion of Si along the Σ13 (510)[001] symmetric tilt boundary of W (bcc)", "series": ["Solutes and the host's own atoms diffusing along the Σ13 (510)[001] symmetric tilt boundary of W (bcc), in which the moving element changes", "Diffusion of Si along grain boundaries of W (bcc), in which the boundary changes", "Diffusion of Si along the Σ13 (510)[001] symmetric tilt boundary of metals, in which the host changes"], "method": "Plane-wave PAW r²SCAN, at a cutoff of 330 eV, with no spin–orbit coupling, zero-point energy, tunnelling or entropy. The periodic cell has 126 sites and one defect, 9.4 Å from its images. Its size is fixed, as are the atoms at its second boundary, 13.3 Å away. The perfect crystal's cell has 128 sites, and meshes that are about as dense. A learned potential proposed the defect's forms and the hops between them, some of several atoms at once, within about 4.5 Å of the boundary. An optimiser of ours then relaxed on r²SCAN's forces the forms that might be lowest, and the forms and saddles of the lowest routes, aiming at 0.03 eV/Å, on 6 k-points and with a Gaussian smearing of 0.25 eV. Those runs had no spin. It passed by those of the host's hops that the potential, corrected by the case's DFT results, put about 0.3 eV or more under their route's top. Hops in which atoms pass from site to site in a ring round the cell were left out. Each relaxed hop was traced from end to end, in steps that move no atom by more than about 1 Å, so a short one may have no points but its ends and its top. No frequencies were calculated. Each energy is a single point on 30 k-points, with a search for lower electronic states, extrapolated from a smearing of 0.15 eV. There the program solves a few k-points and interpolates to the rest, and the search's trials take a coarser mesh. The other methods are such single points on r²SCAN's deciding structures, on 30 k-points, scaled to their own volume of W: PBEsol (330 eV, lengths × 0.9952) and RPBE (330 eV, lengths × 1.0091). Lengths, charges and moments are r²SCAN's. A route is a chain of hops that carries Si on without end, at least partly along the named direction, and its migration barrier is its highest point over that defect's lowest form. A guest and its vacancy or extra atom travel together, within about half the cell's width, so routes on which they part are left out. Each activation energy counts from the lowest state in its own cell, so where the boundary binds the mover it can have a higher one than the crystal and still carry more. An activation energy adds the cost of forming that defect from the lowest state of Si in the same cell, with the host's atoms taken from or given to the perfect crystal.", "known_errors": "In random cases without a gap, a second search, twice as hard and on another potential, changed the easiest direction's value by 0.03 eV on average (2% of the mean value), and by over 0.1 eV in 4 of 32, and the other direction's by 0.02 eV on average (1% of the mean value), and by over 0.1 eV in 3 of 32. In tests, mostly of metals' grain boundaries, a new search in a cell of about twice the area changed the easiest direction's value by 0.15 eV on average (8% of the mean value), and by over 0.1 eV in 7 of 12, and the other direction's by 0.13 eV on average (6% of the mean value), and by over 0.1 eV in 3 of 11. One ordered boundary or interface at 0 K isn't a real one, which is more disordered and has many routes.", "lab_check": "This sort missed its lab check, of activation energies in metals. Differences between guests in one metal were off by 0.41 eV, or 148% of their measured size. Differences between metals' self-diffusion were off by 0.50 eV, or 54% of their measured size. Most guests' measurements are of the triple product, which includes segregation, and were compared with the route's top over the guest in the perfect crystal. The median of three of our higher-energy boundaries stood for a polycrystal. Each was taken in its easiest direction, though a real polycrystal needs the harder ones too.", "clean_boundary": {"method": "r²SCAN", "crystal": "bcc", "sigma": 13, "disorientation_deg": 22.62, "energy_J_m2": 2.472, "excess_volume_A": 0.27, "work_of_separation_J_m2": 5.96, "roomiest_hole_radius_A": 2.35, "roomiest_hole_radius_in_the_bulk_A": 1.77, "repeat_in_coincidence_cells": 1, "found_by": "A search of 2,259 trials on interatomic potentials, ranked by the learned PET-MAD, varied the grains' slide, the boundary's number of atoms and its repeat, at the crystal's composition. r²SCAN relaxed the lowest candidates, and this is the lowest of those that ended soundly, or the simplest that ties with it."}, "doubts": ["Some of these results are doubtful; see the notes after them."], "in_the_perfect_crystal": [{"defect": "Si on a site", "searched": {"PET-MAD": {"starts": 5, "forms": 1}, "r²SCAN": {"forms": 1}}, "forms": [{"form": "A", "Si": {"neighbours_A": {"W": [2.75, 2.75, 2.75, 2.75, 2.75, 2.75, 2.75, 2.75, 3.14, 3.14, 3.14, 3.14, 3.14, 3.14]}, "next_atom_beyond_those_A": 4.48, "Voronoi_volume_A3": 15.9, "from_the_nearest_W_site_A": 0.0, "Bader_charge_e": -0.4}, "over_the_lowest_form_eV": {"r²SCAN": 0.0}}], "lowest_form_over_the_lowest_state_of_Si_here_eV": {"r²SCAN": 0.0, "PBEsol": 0.0, "RPBE": 0.0}}, {"defect": "Si in place of W, with one W vacancy", "searched": {"PET-MAD": {"starts": 25, "forms": 5, "paths": 8}, "r²SCAN": {"forms": 2, "paths": 2}}, "forms": [{"form": "A", "Si": {"neighbours_A": {"W": [2.7, 2.7, 2.7, 2.8, 2.8, 2.8, 2.91, 3.01, 3.01, 3.01, 3.26, 3.26, 3.26]}, "next_atom_beyond_those_A": 4.3, "Voronoi_volume_A3": 17.7, "from_the_nearest_W_site_A": 0.19, "Bader_charge_e": -0.38}, "emptiest_W_site_before_it_was_emptied": {"neighbours_A": {"W": [2.74, 2.74, 2.74, 2.74, 2.74, 2.74, 2.74, 2.74, 3.17, 3.17, 3.17, 3.17, 3.17, 3.17]}, "next_atom_beyond_those_A": 4.48, "Voronoi_volume_A3": 15.9}, "nearest_atom_to_that_site_now_A": 2.56, "Si_to_that_A": 2.56, "over_the_lowest_form_eV": {"r²SCAN": 0.0}}, {"form": "B", "Si": {"neighbours_A": {"W": [2.72, 2.72, 2.72, 2.72, 2.77, 2.77, 2.77, 2.77, 3.13, 3.13, 3.13, 3.13, 3.18]}, "next_atom_beyond_those_A": 4.43, "Voronoi_volume_A3": 16.1, "from_the_nearest_W_site_A": 0.04, "Bader_charge_e": -0.48}, "emptiest_W_site_before_it_was_emptied": {"neighbours_A": {"W": [2.74, 2.74, 2.74, 2.74, 2.74, 2.74, 2.74, 2.74, 3.17, 3.17, 3.17, 3.17, 3.17, 3.17]}, "next_atom_beyond_those_A": 4.48, "Voronoi_volume_A3": 15.9}, "nearest_atom_to_that_site_now_A": 2.71, "Si_to_that_A": 3.13, "over_the_lowest_form_eV": {"r²SCAN": 0.31}}], "lowest_form_over_the_lowest_state_of_Si_here_eV": {"r²SCAN": 3.23, "PBEsol": 3.13, "RPBE": 2.9}, "main_hops": [{"hop": 1, "between_forms": ["A", "A"], "atoms_that_move_A": [["Si", 2.37]], "Si_at_the_top": {"neighbours_A": {"W": [2.62, 2.62, 2.62, 2.62, 2.62, 2.62]}, "next_atom_beyond_those_A": 3.43, "Voronoi_volume_A3": 19.1, "Bader_charge_e": -0.27}, "top_over_its_two_ends_eV": {"r²SCAN": [0.36, 0.36]}, "top_over_the_lowest_form_eV": {"r²SCAN": 0.36}}, {"hop": 2, "between_forms": ["A", "B"], "atoms_that_move_A": [["W", 2.68]], "W_at_the_top": {"neighbours_A": {"W": [2.64, 2.64, 2.7, 2.72, 2.72], "Si": [2.65]}, "next_atom_beyond_those_A": 3.22, "Voronoi_volume_A3": 19.4, "Bader_charge_e": 0.14}, "top_over_its_two_ends_eV": {"r²SCAN": [2.02, 1.71]}, "top_over_the_lowest_form_eV": {"r²SCAN": 2.02}}], "lowest_route_in_any_direction": {"hops_in_a_repeat": 5, "repeat_A": 2.74, "highest_hop": 2, "migration_barrier_eV": {"r²SCAN": 2.02, "PBEsol": 1.84, "RPBE": 1.79}}}, {"defect": "Si as an interstitial, or on a site beside an interstitial W atom", "not_calculated": "The learned potential put this defect's forms, and any routes that it found, over 1 eV above another's."}], "at_the_boundary": [{"defect": "Si on a site", "searched": {"PET-MAD": {"starts": 24, "forms": 8}, "r²SCAN": {"forms": 1}}, "forms": [{"form": "A", "Si": {"height_A": 1.4, "neighbours_A": {"W": [2.54, 2.56, 2.57, 2.66, 2.66, 2.68, 2.68, 2.81, 3.09, 3.18, 3.2]}, "next_atom_beyond_those_A": 3.57, "Voronoi_volume_A3": 15.5, "from_the_nearest_W_site_A": 0.19, "Bader_charge_e": -0.5}, "over_the_lowest_form_eV": {"r²SCAN": 0.0}}], "lowest_form_over_the_lowest_state_of_Si_here_eV": {"r²SCAN": 0.58, "PBEsol": 0.45, "RPBE": 0.53}}, {"defect": "Si in place of W, with one W vacancy", "searched": {"PET-MAD": {"starts": 166, "forms": 152, "paths": 429}, "r²SCAN": {"forms": 17, "paths": 12, "further_tops_looked_at": 18}}, "forms": [{"form": "A", "Si": {"height_A": 1.5, "neighbours_A": {"W": [2.48, 2.51, 2.52, 2.56, 2.56, 2.58, 2.61, 2.69, 2.99, 3.14]}, "next_atom_beyond_those_A": 3.84, "Voronoi_volume_A3": 13.9, "from_the_nearest_W_site_A": 0.36, "Bader_charge_e": -0.64}, "emptiest_W_site_before_it_was_emptied": {"height_A": 1.28, "neighbours_A": {"W": [2.57, 2.64, 2.64, 2.69, 2.69, 2.74, 2.74, 2.99, 3.17, 3.17, 3.24, 3.3]}, "next_atom_beyond_those_A": 4.08, "Voronoi_volume_A3": 16.4}, "nearest_atom_to_that_site_now_A": 2.1, "Si_to_that_A": 3.26, "host_atoms_well_off_their_sites": 1, "over_the_lowest_form_eV": {"r²SCAN": 0.0}}, {"form": "B", "Si": {"height_A": 1.85, "neighbours_A": {"W": [2.44, 2.52, 2.59, 2.61, 2.62, 2.71, 2.84, 2.92]}, "next_atom_beyond_those_A": 3.16, "Voronoi_volume_A3": 15.8, "from_the_nearest_W_site_A": 0.64, "Bader_charge_e": -0.57}, "emptiest_W_site_before_it_was_emptied": {"height_A": 1.28, "neighbours_A": {"W": [2.57, 2.64, 2.64, 2.69, 2.69, 2.74, 2.74, 2.99, 3.17, 3.17, 3.24, 3.3]}, "next_atom_beyond_those_A": 4.08, "Voronoi_volume_A3": 16.4}, "nearest_atom_to_that_site_now_A": 1.58, "Si_to_that_A": 4.97, "host_atoms_well_off_their_sites": 1, "over_the_lowest_form_eV": {"r²SCAN": 1.28}}, {"form": "C", "Si": {"height_A": 1.74, "neighbours_A": {"W": [2.44, 2.52, 2.59, 2.59, 2.62, 2.71, 2.76]}, "next_atom_beyond_those_A": 3.08, "Voronoi_volume_A3": 16.1, "from_the_nearest_W_site_A": 0.72, "Bader_charge_e": -0.59}, "emptiest_W_site_before_it_was_emptied": {"height_A": 1.28, "neighbours_A": {"W": [2.57, 2.64, 2.64, 2.69, 2.69, 2.74, 2.74, 2.99, 3.17, 3.17, 3.24, 3.3]}, "next_atom_beyond_those_A": 4.08, "Voronoi_volume_A3": 16.4}, "nearest_atom_to_that_site_now_A": 1.68, "Si_to_that_A": 5.0, "host_atoms_well_off_their_sites": 2, "over_the_lowest_form_eV": {"r²SCAN": 1.7}}, {"form": "D", "Si": {"height_A": 3.55, "neighbours_A": {"W": [2.68, 2.71, 2.72, 2.74, 2.75, 2.75, 2.76, 3.05, 3.09, 3.12, 3.12, 3.27]}, "next_atom_beyond_those_A": 3.77, "Voronoi_volume_A3": 17.2, "from_the_nearest_W_site_A": 0.06, "Bader_charge_e": -0.43}, "emptiest_W_site_before_it_was_emptied": {"height_A": 1.28, "neighbours_A": {"W": [2.57, 2.64, 2.64, 2.69, 2.69, 2.74, 2.74, 2.99, 3.17, 3.17, 3.24, 3.3]}, "next_atom_beyond_those_A": 4.08, "Voronoi_volume_A3": 16.4}, "nearest_atom_to_that_site_now_A": 1.86, "Si_to_that_A": 5.24, "host_atoms_well_off_their_sites": 1, "over_the_lowest_form_eV": {"r²SCAN": 2.5}}, {"form": "E", "Si": {"height_A": 1.65, "neighbours_A": {"W": [2.63, 2.67, 2.74, 2.79, 2.86, 2.9, 2.95, 2.95, 3.06, 3.22, 3.24, 3.26]}, "next_atom_beyond_those_A": 3.46, "Voronoi_volume_A3": 18.1, "from_the_nearest_W_site_A": 0.16, "Bader_charge_e": -0.42}, "emptiest_W_site_before_it_was_emptied": {"height_A": 3.51, "neighbours_A": {"W": [2.71, 2.71, 2.73, 2.73, 2.76, 2.76, 2.76, 2.76]}, "next_atom_beyond_those_A": 3.13, "Voronoi_volume_A3": 16.0}, "nearest_atom_to_that_site_now_A": 2.61, "Si_to_that_A": 2.61, "over_the_lowest_form_eV": {"r²SCAN": 3.36}}, {"form": "F", "Si": {"height_A": 3.55, "neighbours_A": {"W": [2.69, 2.72, 2.73, 2.73, 2.73, 2.75, 2.8, 2.99, 3.07, 3.13, 3.2, 3.22]}, "next_atom_beyond_those_A": 3.83, "Voronoi_volume_A3": 17.7, "from_the_nearest_W_site_A": 0.11, "Bader_charge_e": -0.43}, "emptiest_W_site_before_it_was_emptied": {"height_A": 1.63, "neighbours_A": {"W": [2.66, 2.66, 2.73, 2.73, 2.83, 2.83, 2.91, 2.91, 3.05, 3.17, 3.17, 3.24, 3.24, 3.25]}, "next_atom_beyond_those_A": 4.34, "Voronoi_volume_A3": 16.5}, "nearest_atom_to_that_site_now_A": 2.57, "Si_to_that_A": 2.7, "over_the_lowest_form_eV": {"r²SCAN": 3.62}}], "lowest_form_over_the_lowest_state_of_Si_here_eV": {"r²SCAN": 1.6, "PBEsol": 1.55, "RPBE": 1.49}, "main_hops": [{"hop": 1, "between_forms": ["C", "B"], "atoms_that_move_A": [["Si", 3.19], ["W", 2.2], ["W", 1.04], ["W", 0.99]], "Si_at_the_top": {"height_A": 1.9, "neighbours_A": {"W": [2.36, 2.49, 2.53, 2.59, 2.75, 2.75, 2.76, 3.07]}, "next_atom_beyond_those_A": 3.43, "Voronoi_volume_A3": 16.1, "Bader_charge_e": -0.47}, "top_over_its_two_ends_eV": {"r²SCAN": [0.88, 1.3]}, "top_over_the_lowest_form_eV": {"r²SCAN": 2.58}}, {"hop": 2, "between_forms": ["E", "F"], "atoms_that_move_A": [["Si", 2.58]], "Si_at_the_top": {"height_A": 2.62, "neighbours_A": {"W": [2.53, 2.53, 2.66, 2.69, 2.73]}, "next_atom_beyond_those_A": 3.04, "Voronoi_volume_A3": 19.6, "Bader_charge_e": -0.29}, "top_over_its_two_ends_eV": {"r²SCAN": [0.56, 0.31]}, "top_over_the_lowest_form_eV": {"r²SCAN": 3.92}}, {"hop": 3, "between_forms": ["D", "F"], "atoms_that_move_A": [["W", 2.84], ["W", 1.84]], "W_at_the_top": {"height_A": 2.0, "neighbours_A": {"Si": [2.45], "W": [2.56, 2.58, 2.64]}, "next_atom_beyond_those_A": 3.07, "Voronoi_volume_A3": 19.6, "Bader_charge_e": 0.02}, "top_over_its_two_ends_eV": {"r²SCAN": [2.31, 1.2]}, "top_over_the_lowest_form_eV": {"r²SCAN": 4.81}}], "lowest_route_along_[001]": {"hops_in_a_repeat": 8, "repeat_A": {"[001]": 3.17, "[1-50]": 0.0}, "highest_hop": 1, "migration_barrier_eV": {"r²SCAN": 2.58, "PBEsol": 2.27, "RPBE": 2.18}}, "lowest_route_along_[1-50]": {"hops_in_a_repeat": 13, "repeat_A": {"[001]": 1.59, "[1-50]": 8.08}, "highest_hop": 3, "migration_barrier_eV": {"r²SCAN": 4.81, "PBEsol": 4.53, "RPBE": 4.33}}}, {"defect": "Si as an interstitial, or on a site beside an interstitial W atom", "searched": {"PET-MAD": {"starts": 168, "forms": 31, "paths": 437}, "r²SCAN": {"forms": 7, "paths": 8, "further_tops_looked_at": 17}}, "forms": [{"form": "A", "Si": {"height_A": 0.0, "neighbours_A": {"W": [2.47, 2.47, 2.47, 2.47, 2.49, 2.49, 2.5, 2.5, 3.03]}, "next_atom_beyond_those_A": 3.96, "Voronoi_volume_A3": 12.7, "from_the_nearest_W_site_A": 2.34, "Bader_charge_e": -0.74}, "over_the_lowest_form_eV": {"r²SCAN": 0.0}}, {"form": "B", "Si": {"height_A": 0.0, "neighbours_A": {"W": [2.39, 2.5, 2.5, 2.67, 2.81, 2.93, 2.94, 3.01, 3.01]}, "next_atom_beyond_those_A": 3.67, "Voronoi_volume_A3": 16.4, "from_the_nearest_W_site_A": 0.79, "Bader_charge_e": -0.47}, "W_atom_farthest_off_a_site": {"height_A": 0.0, "neighbours_A": {"Si": [2.39], "W": [2.55, 2.55, 2.59, 2.73, 2.73]}, "next_atom_beyond_those_A": 3.04, "Voronoi_volume_A3": 16.0, "from_the_nearest_W_site_A": 1.61}, "Si_to_that_A": 2.39, "host_atoms_well_off_their_sites": 1, "over_the_lowest_form_eV": {"r²SCAN": 2.26}}, {"form": "C", "Si": {"height_A": 2.06, "neighbours_A": {"W": [2.4, 2.47, 2.48, 2.65, 2.7, 2.72, 2.74, 2.8, 2.9]}, "next_atom_beyond_those_A": 3.2, "Voronoi_volume_A3": 14.4, "from_the_nearest_W_site_A": 0.63, "Bader_charge_e": -0.41}, "W_atom_farthest_off_a_site": {"height_A": 0.12, "neighbours_A": {"W": [2.5, 2.54, 2.56, 2.61, 2.77, 2.85, 3.02]}, "next_atom_beyond_those_A": 3.26, "Voronoi_volume_A3": 17.0, "from_the_nearest_W_site_A": 1.31}, "Si_to_that_A": 4.62, "host_atoms_well_off_their_sites": 2, "over_the_lowest_form_eV": {"r²SCAN": 3.68}}], "lowest_form_over_the_lowest_state_of_Si_here_eV": {"r²SCAN": 0.0, "PBEsol": 0.0, "RPBE": 0.0}, "main_hops": [{"hop": 1, "between_forms": ["A", "A"], "atoms_that_move_A": [["Si", 3.17]], "Si_at_the_top": {"height_A": 0.0, "neighbours_A": {"W": [2.2, 2.3, 2.3, 2.77, 2.77, 2.77, 2.77]}, "next_atom_beyond_those_A": 3.45, "Voronoi_volume_A3": 15.4, "Bader_charge_e": 0.14}, "top_over_its_two_ends_eV": {"r²SCAN": [3.67, 3.67]}, "top_over_the_lowest_form_eV": {"r²SCAN": 3.67}}, {"hop": 2, "between_forms": ["C", "B"], "atoms_that_move_A": [["Si", 3.55], ["W", 2.17], ["W", 1.72]], "Si_at_the_top": {"height_A": 1.51, "neighbours_A": {"W": [2.31, 2.33, 2.37, 2.4, 2.52, 2.62, 2.81]}, "next_atom_beyond_those_A": 3.29, "Voronoi_volume_A3": 14.1, "Bader_charge_e": -0.35}, "top_over_its_two_ends_eV": {"r²SCAN": [1.8, 3.22]}, "top_over_the_lowest_form_eV": {"r²SCAN": 5.48}}], "lowest_route_along_[001]": {"hops_in_a_repeat": 1, "repeat_A": {"[001]": 3.17, "[1-50]": 0.0}, "highest_hop": 1, "migration_barrier_eV": {"r²SCAN": 3.67, "PBEsol": 3.49, "RPBE": 3.35}}, "lowest_route_along_[1-50]": {"hops_in_a_repeat": 5, "repeat_A": {"[001]": 1.59, "[1-50]": 8.08}, "highest_hop": 2, "migration_barrier_eV": {"r²SCAN": 5.48, "PBEsol": 5.19, "RPBE": 4.9}}}], "result": {"in the perfect crystal": {"carried_in_r²SCAN_by": "Si in place of W, with one W vacancy", "activation_energy_eV": {"r²SCAN": 5.25, "PBEsol": 4.98, "RPBE": 4.69}}, "along [001]": {"carried_in_r²SCAN_by": "Si as an interstitial, or on a site beside an interstitial W atom", "activation_energy_eV": {"r²SCAN": 3.67, "PBEsol": 3.49, "RPBE": 3.35}}, "along [1-50]": {"carried_in_r²SCAN_by": "Si as an interstitial, or on a site beside an interstitial W atom", "activation_energy_eV": {"r²SCAN": 5.48, "PBEsol": 5.19, "RPBE": 4.9}}, "segregation_energy_eV_negative_if_bound": {"r²SCAN": -2.09, "PBEsol": -1.79, "RPBE": -1.89}, "easiest_top_over_the_lowest_state_in_the_perfect_crystal_eV": {"r²SCAN": 1.58, "PBEsol": 1.7, "RPBE": 1.47}, "easiest_direction_less_the_perfect_crystal_eV": {"r²SCAN": -1.59, "PBEsol": -1.49, "RPBE": -1.33}, "agreement": "The methods agree on the sign. In r²SCAN, PBEsol and RPBE the activation energy is lower along the boundary. They span 0.26 eV, or 16% of the largest.", "with_the_segregation_energy_counted": {"about": "That difference plus the segregation energy is the change in the activation energy of the flux of Si, while it's dilute and in equilibrium with the perfect crystal. A strongly bound one soon fills its sites, and then gains less.", "easiest_direction_less_the_perfect_crystal_eV": {"r²SCAN": -3.67, "PBEsol": -3.28, "RPBE": -3.22}, "agreement": "The methods agree on the sign. In r²SCAN, PBEsol and RPBE that flux has a lower activation energy along the boundary. They span 0.45 eV, or 12% of the largest."}, "log10_rates": {"about": "The common logarithm of (kT/h) exp(−E/kT), per second, with that activation energy as E. The prefactor is assumed, and entropies and correlation are left out, so it may be off by a few powers of ten.", "at_100_C": {"easiest direction": {"r²SCAN": -36.7, "PBEsol": -34.2, "RPBE": -32.4, "spread": 4.3}, "perfect crystal": {"r²SCAN": -58.0, "PBEsol": -54.4, "RPBE": -50.5, "spread": 7.5}}, "at_400_C": {"easiest direction": {"r²SCAN": -14.3, "PBEsol": -13.0, "RPBE": -11.9, "spread": 2.4}, "perfect crystal": {"r²SCAN": -26.2, "PBEsol": -24.1, "RPBE": -22.0, "spread": 4.2}}}}, "structures": {"of": "Si as an interstitial, or on a site beside an interstitial W atom, at the boundary, relaxed in r²SCAN", "cell_A": [[4.7535, 8.0794, 0.0], [-4.7535, 8.0794, 0.0], [0.0, 0.0, 26.6364]], "boundary_at_z_A": 13.32, "symbols": "W W W W W W W W W W W W W W W W W W W W W W W W W W W W W W W W W W W W W W W W W W W W W W W W W W W W W W W W W W W W W W W W W W W W W W W W W W W W W W W W W W W W W W W W W W W W W W W W W W W W W W W W W W W W W W W W W W W W W W W W W W W W W W Si", "lowest_form_A": [[2.38, 2.79, 0.0], [-0.79, 6.0, 0.0], [0.79, 7.83, 1.28], [0.79, 4.61, 1.63], [0.79, 4.61, 25.01], [0.79, 7.83, 25.35], [0.79, 10.87, 0.0], [-2.38, 14.08, 0.0], [-0.79, 15.91, 1.28], [-0.79, 12.69, 1.63], [-0.79, 12.69, 25.01], [-0.79, 15.91, 25.35], [3.96, 10.87, 0.0], [0.79, 14.08, 0.0], [2.38, 15.91, 1.28], [2.38, 12.69, 1.63], [2.38, 12.69, 25.01], [2.38, 15.91, 25.35], [0.79, 1.62, 2.24], [-0.79, 6.51, 2.99], [2.38, 3.42, 3.49], [2.38, 0.33, 4.2], [0.79, 5.27, 4.78], [0.79, 2.18, 5.37], [-0.79, 7.14, 6.02], [-0.79, 4.04, 6.63], [2.38, 0.94, 7.24], [0.79, 5.89, 7.89], [0.79, 2.8, 8.49], [-0.79, 7.75, 9.06], [-0.78, 4.65, 9.77], [2.38, 1.58, 10.28], [0.8, 6.45, 11.02], [0.8, 3.46, 11.67], [0.74, 0.29, 11.97], [-0.72, 5.24, 13.3], [2.38, 2.06, 13.32], [0.74, 0.29, 14.67], [0.8, 3.46, 14.96], [0.81, 6.45, 15.62], [2.38, 1.57, 16.35], [-0.78, 4.65, 16.86], [-0.78, 7.75, 17.58], [0.79, 2.8, 18.15], [0.8, 5.89, 18.75], [2.38, 0.94, 19.39], [-0.79, 4.04, 20.0], [-0.79, 7.14, 20.62], [0.79, 2.18, 21.26], [0.79, 5.27, 21.86], [2.38, 0.33, 22.44], [2.38, 3.42, 23.14], [-0.79, 6.51, 23.64], [0.79, 1.62, 24.4], [-0.79, 9.7, 2.24], [-2.38, 14.58, 2.99], [0.79, 11.5, 3.49], [0.79, 8.41, 4.2], [-0.79, 13.35, 4.78], [-0.79, 10.26, 5.37], [-2.38, 15.22, 6.02], [-2.38, 12.12, 6.63], [0.79, 9.01, 7.25], [-0.79, 13.97, 7.89], [-0.79, 10.88, 8.49], [-2.38, 15.82, 9.08], [-2.38, 12.73, 9.78], [0.81, 9.67, 10.28], [-0.8, 14.53, 11.02], [-0.8, 11.54, 11.67], [-0.74, 8.37, 11.97], [-2.38, 13.37, 13.32], [0.81, 10.16, 13.32], [-0.73, 8.37, 14.67], [-0.8, 11.53, 14.97], [-0.8, 14.53, 15.62], [0.81, 9.67, 16.35], [-2.38, 12.73, 16.85], [-2.38, 15.82, 17.56], [-0.79, 10.88, 18.15], [-0.79, 13.97, 18.75], [0.8, 9.01, 19.39], [-2.38, 12.12, 20.0], [-2.38, 15.22, 20.61], [-0.79, 10.26, 21.26], [-0.79, 13.35, 21.86], [0.79, 8.41, 22.44], [0.79, 11.5, 23.14], [-2.38, 14.58, 23.64], [-0.79, 9.7, 24.4], [2.38, 9.7, 2.24], [0.79, 14.58, 2.99], [3.96, 11.5, 3.49], [3.96, 8.41, 4.2], [2.38, 13.35, 4.77], [2.38, 10.26, 5.37], [0.79, 15.22, 6.02], [0.79, 12.12, 6.63], [3.96, 9.01, 7.25], [2.38, 13.97, 7.87], [2.38, 10.89, 8.48], [0.78, 15.83, 9.06], [0.78, 12.73, 9.77], [3.94, 9.67, 10.28], [2.38, 14.54, 10.92], [2.38, 11.56, 11.67], [2.38, 8.33, 12.03], [0.71, 13.32, 13.36], [3.95, 10.16, 13.32], [2.38, 8.33, 14.61], [2.38, 11.56, 14.97], [2.38, 14.54, 15.72], [3.95, 9.67, 16.35], [0.78, 12.73, 16.86], [0.79, 15.83, 17.58], [2.38, 10.89, 18.15], [2.38, 13.97, 18.76], [3.96, 9.01, 19.39], [0.79, 12.12, 20.0], [0.79, 15.22, 20.62], [2.38, 10.26, 21.26], [2.38, 13.35, 21.86], [3.96, 8.41, 22.44], [3.96, 11.5, 23.14], [0.79, 14.58, 23.64], [2.38, 9.7, 24.4], [2.38, -0.97, 13.32]], "top_of_the_easiest_route_A": [[2.38, 2.79, 0.0], [-0.79, 6.0, 0.0], [0.79, 7.83, 1.28], [0.79, 4.61, 1.63], [0.79, 4.61, 25.01], [0.79, 7.83, 25.35], [0.79, 10.87, 0.0], [-2.38, 14.08, 0.0], [-0.79, 15.91, 1.28], [-0.79, 12.69, 1.63], [-0.79, 12.69, 25.01], [-0.79, 15.91, 25.35], [3.96, 10.87, 0.0], [0.79, 14.08, 0.0], [2.38, 15.91, 1.28], [2.38, 12.69, 1.63], [2.38, 12.69, 25.01], [2.38, 15.91, 25.35], [0.79, 1.62, 2.23], [-0.79, 6.51, 2.99], [2.38, 3.42, 3.49], [2.38, 0.33, 4.2], [0.79, 5.27, 4.78], [0.79, 2.18, 5.37], [-0.79, 7.14, 6.02], [-0.79, 4.04, 6.63], [2.38, 0.93, 7.24], [0.79, 5.89, 7.89], [0.78, 2.8, 8.47], [-0.79, 7.75, 9.07], [-0.79, 4.63, 9.78], [2.35, 1.61, 10.24], [0.75, 6.46, 11.04], [0.82, 3.38, 11.6], [0.82, 0.21, 12.03], [-0.79, 4.59, 13.32], [2.36, 2.1, 13.32], [0.83, 0.22, 14.61], [0.82, 3.38, 15.04], [0.76, 6.46, 15.6], [2.35, 1.61, 16.4], [-0.79, 4.63, 16.85], [-0.79, 7.75, 17.57], [0.79, 2.8, 18.17], [0.79, 5.89, 18.74], [2.38, 0.93, 19.4], [-0.79, 4.04, 20.0], [-0.79, 7.14, 20.61], [0.79, 2.18, 21.27], [0.79, 5.27, 21.86], [2.38, 0.33, 22.44], [2.38, 3.42, 23.14], [-0.79, 6.51, 23.64], [0.79, 1.62, 24.4], [-0.79, 9.7, 2.24], [-2.38, 14.58, 2.99], [0.79, 11.5, 3.49], [0.79, 8.41, 4.2], [-0.79, 13.35, 4.78], [-0.79, 10.26, 5.38], [-2.38, 15.22, 6.02], [-2.38, 12.12, 6.63], [0.79, 9.01, 7.24], [-0.79, 13.97, 7.89], [-0.79, 10.91, 8.48], [-2.38, 15.82, 9.08], [-2.38, 12.75, 9.78], [0.82, 9.69, 10.24], [-0.79, 14.54, 11.03], [-0.79, 11.63, 11.69], [-0.79, 8.6, 11.89], [-2.42, 13.41, 13.32], [0.81, 10.18, 13.32], [-0.79, 8.6, 14.75], [-0.79, 11.62, 14.95], [-0.79, 14.54, 15.6], [0.82, 9.69, 16.4], [-2.38, 12.75, 16.85], [-2.38, 15.82, 17.56], [-0.79, 10.91, 18.16], [-0.79, 13.97, 18.74], [0.79, 9.01, 19.39], [-2.38, 12.12, 20.01], [-2.38, 15.22, 20.61], [-0.79, 10.26, 21.26], [-0.79, 13.35, 21.86], [0.79, 8.41, 22.44], [0.79, 11.5, 23.14], [-2.38, 14.58, 23.64], [-0.79, 9.7, 24.4], [2.38, 9.7, 2.24], [0.79, 14.58, 2.99], [3.96, 11.5, 3.49], [3.96, 8.41, 4.2], [2.38, 13.35, 4.78], [2.38, 10.26, 5.37], [0.79, 15.22, 6.02], [0.79, 12.12, 6.63], [3.96, 9.0, 7.24], [2.38, 13.97, 7.89], [2.38, 10.88, 8.47], [0.8, 15.82, 9.08], [0.8, 12.75, 9.78], [3.96, 9.61, 10.28], [2.42, 14.54, 11.04], [2.35, 11.46, 11.6], [2.34, 8.29, 12.03], [0.83, 13.41, 13.32], [3.96, 10.0, 13.32], [2.34, 8.29, 14.61], [2.35, 11.46, 15.04], [2.42, 14.54, 15.6], [3.96, 9.61, 16.35], [0.8, 12.75, 16.85], [0.8, 15.82, 17.56], [2.38, 10.88, 18.17], [2.38, 13.97, 18.74], [3.96, 9.01, 19.4], [0.8, 12.12, 20.0], [0.79, 15.22, 20.61], [2.38, 10.26, 21.27], [2.38, 13.35, 21.86], [3.96, 8.41, 22.44], [3.96, 11.5, 23.14], [0.79, 14.58, 23.64], [2.37, 9.7, 24.4], [3.96, -1.28, 13.32]]}, "notes_on_the_results": {"doubts": ["For Si in place of W, with one W vacancy, at the boundary: its highest hop along [001] moves 4 atoms at once, by 7.4 Å in all, in a cell only 9.4 Å wide, so its barrier may depend on that width.", "For Si as an interstitial, or on a site beside an interstitial W atom, at the boundary: its highest hop along [1-50] moves 3 atoms at once, by 7.4 Å in all, in a cell only 9.4 Å wide, so its barrier may depend on that width."]}, "run_times": ["search for forms and paths on the learned potential PET-MAD, 23 runs (125 to 129 atoms): 2 to 1,376 s each on 8 vCPUs (AMD EPYC, Intel Xeon).", "search for forms and paths on the learned potential PET-MAD, 2 runs (125 to 127 atoms): 2,341 to 2,741 s each on 16 vCPUs (AMD EPYC).", "force constants on the learned potential PET-MAD, from which DFT's optimiser starts, 15 runs (125 to 127 atoms): 35 to 166 s each on 8 vCPUs (AMD EPYC, Intel Xeon).", "r²SCAN relaxations of forms, paths and saddles in the DFT code, 20 runs (125 to 127 atoms): 11 to 251 s each on one H100.", "r²SCAN single point, with a search for lower electronic states, in the DFT code, 20 runs (125 to 128 atoms): 30 to 59 s each on one H100.", "PBEsol stresses of the perfect crystal, for its lattice, in the DFT code (1 atoms): 4 s on 16 vCPUs (AMD EPYC).", "PBEsol single point, with a search for lower electronic states, in the DFT code, 10 runs (125 to 128 atoms): 13 to 30 s each on one H100.", "RPBE stresses of the perfect crystal, for its lattice, in the DFT code (1 atoms): 5 s on 16 vCPUs (AMD EPYC).", "RPBE single point, with a search for lower electronic states, in the DFT code, 10 runs (125 to 128 atoms): 16 to 25 s each on one H100.", "r²SCAN single point, with a search for lower electronic states, in the DFT code, 2 runs (126 to 128 atoms): 241 to 993 s each on 16 vCPUs (AMD EPYC, Intel Xeon).", "PBEsol single point, with a search for lower electronic states, in the DFT code, 2 runs (126 to 128 atoms): 88 to 506 s each on 16 vCPUs (AMD EPYC, Intel Xeon).", "RPBE single point, with a search for lower electronic states, in the DFT code, 2 runs (126 to 128 atoms): 81 to 313 s each on 16 vCPUs (AMD EPYC).", "r²SCAN relaxations of forms, paths and saddles in the DFT code, 5 runs (127 to 128 atoms): 395 to 624 s each on 8 vCPUs (Intel Xeon)."]}